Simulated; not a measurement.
{"property": "how strain changes a point defect's energies", "host": "diamond", "formula": "C", "defect": "Ni on a site of C", "symbol": "Ni_C", "method": "Plane-wave PAW DFT, in a supercell of 256 sites with one k-point away from Γ, Gaussian smearing of 0.01 eV and no symmetry, at 0 K and without vibrations, dispersion or spin–orbit coupling. Each charge starts from its own lowest site, structure and spin, which a search of many sites, rebonded shapes and random moves had found in r²SCAN and HSE06, without strain. Other low shapes or spins were tried again here, and any that came lower was taken. HSE06 relaxed the atoms to 0.005 eV/Å without strain, and to 0.01 at each strain of the series. DD-r²SCAN and r²SCAN each moved the atoms again, without strain. Each method has its own lattice and elastic constants, and its cutoff's middle is 390 eV in HSE06, 570 eV in DD-r²SCAN and 570 eV in r²SCAN. DD-r²SCAN is a dielectric-dependent global hybrid on r²SCAN, whose 17.3% of exact exchange is the inverse of r²SCAN's optical permittivity. G₀W₀ gives only the slope of the host's gap, on r²SCAN's orbitals and lattice and among 6×6×6 k-points. Each relaxed cell was searched for lower electronic states, with an open shell's net spin held. A strained one starts from the unstrained structure and magnetic order, so another form may come lower under strain. Dipoles come from the stress less the perfect supercell's, averaged over the defect's own symmetry. Charged formation energies have Kumagai and Oba's correction, with r²SCAN's static permittivity and its slope in the strain. Their dipoles take the band edge's own slope, in place of the program's estimated offset.", "known_error": "Against measurements, and as a share of their mean size, HSE06 missed the volumes of 12 dopants in Si, Ge, GaAs and diamond by 20% on average, the pressure shifts of 16 levels in Si, Ge, GaAs and InP by 19%, and the traceless dipoles of 6 defects in Si and diamond by 26%, with every clear sign right. Most of those levels' shifts are largely the band's own. No other host was checked, and so no oxide or nitride.", "definitions": "Strain and stress are positive in tension. The conventional cell's a lies along x and its b in the plane of x and y, and tensors are listed as xx, yy, zz, yz, xz and xy. The elastic dipole is minus the formation energy's slope in the strain, with the atoms' chemical potentials fixed. The relaxation volume is that energy's slope in the pressure, where 1 Å³ is 6.24 meV/GPa. It's the crystal's change of volume at a fixed number of sites. An atom's listed neighbours are only its nearest, and may leave out bonds that are over about a tenth longer. A charged defect's values depend on where its electrons go, and have the Fermi level tied to the valence band's top unless they name the conduction band. Where a strain splits either edge, dipoles and slopes take its mean, while the series takes the highest valence state and the lowest conduction one. Under biaxial strain the crystal is a film on the named plane with a free face, and under uniaxial stress a bar along the named direction with free sides, both by linear elasticity. Slopes are for the printed orientation under each equivalent plane or direction. The series takes at each sign the one that lowers the energy most, as if the defect could turn. Each charge is oriented and turned by itself, so the difference of two charges' printed slopes needn't be a level's.", "notes": ["At the charge 0: Another spin lay close in the search, so the spin is uncertain.", "By the search it can also take the charge -2 and +2, at which it wasn't strained.", "At a biaxial strain of +1% in HSE06, the charge 0 may have changed its form, as its energy is 19 meV lower than the stresses account for.", "At some strains the program doubted the state or energy of the charge 0 (changed_orbitals)."], "host_crystal": {"space_group": "Fd-3m", "a_b_c_Å": {"HSE06": [3.545, 3.545, 3.545], "DD-r²SCAN": [3.546, 3.546, 3.546], "r²SCAN": [3.56, 3.56, 3.56]}, "volume_per_atom_Å3": {"HSE06": 5.57, "DD-r²SCAN": 5.57, "r²SCAN": 5.64}, "bulk_modulus_GPa": {"HSE06": 471, "DD-r²SCAN": 471, "r²SCAN": 451}, "elastic_constants_in_HSE06_GPa": {"C11": 1138, "C12": 137, "C44": 609}, "band_gap_eV": {"HSE06": 5.33, "DD-r²SCAN": 5.62, "r²SCAN": 4.36}, "gap_under_pressure_meV_per_GPa": {"HSE06": 5.3, "DD-r²SCAN": 5.5, "r²SCAN": 5.2, "G₀W₀": 6.2}, "dipole_to_add_per_unit_charge_for_the_conduction_band_in_HSE06_eV": [2.5, 2.5, 2.5, 0.0, 0.0, 0.0]}, "states": [{"charge": 1, "net_spin_μB": 1, "structure_in_HSE06": {"point_group_within_0.04_Å": "mm2", "in_words": "One Ni has 4 C at 1.74 to 1.77 Å, and lies on a site of C, which in the perfect crystal has 4 neighbours at a mean 1.53 Å. The largest moments, in μB, are 0.30 on Ni, 0.18 on C and 0.18 on C.", "nearest_atoms_Å": ["Ni 0.00 0.00 0.00", "C -0.88 1.06 -1.06", "C -0.88 -1.06 1.06", "C 1.10 -0.98 -0.98", "C 1.10 0.98 0.98"]}, "Bader_charges_and_volumes_in_HSE06": "Ni +0.59 e and 7.8 Å³", "elastic_dipole_eV": {"HSE06": [17.2, 24.8, 24.8, -7.9, 0.0, 0.0], "DD-r²SCAN": [17.3, 24.9, 24.9, -7.8, 0.0, 0.0], "r²SCAN": [17.3, 24.6, 24.6, -7.1, 0.0, 0.0]}, "relaxation_volume_Å3": {"HSE06": 7.6, "DD-r²SCAN": 7.6, "r²SCAN": 7.9}, "relaxation_volume_with_the_Fermi_level_at_the_conduction_band_Å3": {"HSE06": 8.4, "DD-r²SCAN": 8.5, "r²SCAN": 8.7}, "slopes_of_the_formation_energy": {"meV_per_%_of_biaxial_strain": {"(0 0 1), (0 1 0)": {"HSE06": -360, "DD-r²SCAN": -367, "r²SCAN": -366}, "(1 0 0)": {"HSE06": -454, "DD-r²SCAN": -460, "r²SCAN": -455}}, "meV_per_%_of_strain_under_uniaxial_stress": {"[1 1 0], [1 -1 0], [1 0 -1], [1 0 1]": {"HSE06": -178, "DD-r²SCAN": -181, "r²SCAN": -181}, "[0 1 1]": {"HSE06": -145, "DD-r²SCAN": -149, "r²SCAN": -153}, "[0 1 -1]": {"HSE06": -304, "DD-r²SCAN": -307, "r²SCAN": -296}}}}, {"charge": 0, "net_spin_μB": 2, "structure_in_HSE06": {"point_group_within_0.04_Å": "3m", "in_words": "One Ni has 4 C at 1.75 to 1.76 Å, and lies on a site of C, which in the perfect crystal has 4 neighbours at a mean 1.53 Å. The largest moments, in μB, are 0.82 on Ni, 0.20 on C, 0.20 on C and 0.20 on C.", "nearest_atoms_Å": ["Ni 0.00 0.00 0.00", "C -0.96 0.96 -1.11", "C -0.96 -1.11 0.96", "C 1.11 0.96 0.96", "C 1.02 -1.02 -1.02"]}, "Bader_charges_and_volumes_in_HSE06": "Ni +0.61 e and 7.8 Å³", "elastic_dipole_eV": {"HSE06": [23.6, 23.6, 23.6, -4.7, 4.7, 4.7], "DD-r²SCAN": [23.8, 23.8, 23.8, -4.7, 4.7, 4.7], "r²SCAN": [23.3, 23.3, 23.3, -4.4, 4.4, 4.4]}, "relaxation_volume_Å3": {"HSE06": 8.0, "DD-r²SCAN": 8.1, "r²SCAN": 8.3}, "slopes_of_the_formation_energy": {"meV_per_%_of_biaxial_strain": {"(0 0 1), (0 1 0), (1 0 0)": {"HSE06": -416, "DD-r²SCAN": -423, "r²SCAN": -416}}, "meV_per_%_of_strain_under_uniaxial_stress": {"[1 1 0], [1 0 1], [0 1 -1]": {"HSE06": -254, "DD-r²SCAN": -257, "r²SCAN": -249}, "[1 -1 0], [1 0 -1], [0 1 1]": {"HSE06": -158, "DD-r²SCAN": -162, "r²SCAN": -161}}}}, {"charge": -1, "net_spin_μB": 3, "structure_in_HSE06": {"point_group_within_0.04_Å": "-43m", "in_words": "One Ni has 4 C at 1.76 Å, and lies on a site of C, which in the perfect crystal has 4 neighbours at a mean 1.53 Å. The largest moments, in μB, are 1.44 on Ni, 0.19 on C, 0.19 on C and 0.19 on C.", "nearest_atoms_Å": ["Ni 0.00 0.00 0.00", "C 1.02 -1.02 -1.02", "C -1.02 1.02 -1.02", "C -1.02 -1.02 1.02", "C 1.02 1.02 1.02"]}, "Bader_charges_and_volumes_in_HSE06": "Ni +0.65 e and 7.8 Å³", "elastic_dipole_eV": {"HSE06": [26.0, 26.0, 26.0, 0.0, 0.0, 0.0], "DD-r²SCAN": [26.2, 26.2, 26.2, 0.0, 0.0, 0.0], "r²SCAN": [25.2, 25.2, 25.2, 0.0, 0.0, 0.0]}, "relaxation_volume_Å3": {"HSE06": 8.8, "DD-r²SCAN": 8.9, "r²SCAN": 9.0}, "relaxation_volume_with_the_Fermi_level_at_the_conduction_band_Å3": {"HSE06": 8.0, "DD-r²SCAN": 8.0, "r²SCAN": 8.1}, "slopes_of_the_formation_energy": {"meV_per_%_of_biaxial_strain": {"(0 0 1), (0 1 0), (1 0 0)": {"HSE06": -457, "DD-r²SCAN": -466, "r²SCAN": -450}}, "meV_per_%_of_strain_under_uniaxial_stress": {"[1 1 0], [1 -1 0], [1 0 -1], [0 1 1], [1 0 1], [0 1 -1]": {"HSE06": -226, "DD-r²SCAN": -230, "r²SCAN": -222}}}}], "levels": [{"transition": "(+1/0)", "above_the_valence_band_eV": {"HSE06": 1.39, "DD-r²SCAN": 1.49, "r²SCAN": 1.09}, "growth_of_its_distance_from_the_valence_band_meV_per_GPa": {"HSE06": 3, "DD-r²SCAN": 3, "r²SCAN": 2}, "growth_of_its_distance_from_the_conduction_band_meV_per_GPa": {"HSE06": 2, "DD-r²SCAN": 2, "r²SCAN": 3}}, {"transition": "(0/-1)", "above_the_valence_band_eV": {"HSE06": 2.59, "DD-r²SCAN": 2.67, "r²SCAN": 2.24}, "growth_of_its_distance_from_the_valence_band_meV_per_GPa": {"HSE06": 5, "DD-r²SCAN": 5, "r²SCAN": 4}, "growth_of_its_distance_from_the_conduction_band_meV_per_GPa": {"HSE06": 0, "DD-r²SCAN": 0, "r²SCAN": 1}}], "agreement_of_the_methods": "Each of the defect's volumes and slopes has 3 methods. Of the 16 that aren't close to zero, they agree on every sign, and their range is a median 3% of the largest size. They agree on the order of the charges' volumes.", "series_in_HSE06": {"hydrostatic_pressure": {"volume_change_%": [-1.5, 0.0, 1.5], "pressure_GPa": [7.27, 0.0, -6.85], "band_gap_eV": [5.365, 5.327, 5.29], "charge_+1": {"change_in_formation_energy_meV": [338, 0, -330], "the_same_at_the_conduction_band_meV": [376, 0, -367], "mean_distance_from_Ni_to_its_4_nearest_C_Å": [1.748, 1.756, 1.764]}, "charge_0": {"change_in_formation_energy_meV": [359, 0, -351], "mean_distance_from_Ni_to_its_4_nearest_C_Å": [1.747, 1.755, 1.763]}, "charge_-1": {"change_in_formation_energy_meV": [394, 0, -386], "mean_distance_from_Ni_to_its_4_nearest_C_Å": [1.754, 1.762, 1.77]}, "(+1/0)_above_the_valence_band_eV": [1.412, 1.391, 1.37], "(0/-1)_above_the_valence_band_eV": [2.624, 2.589, 2.553]}, "biaxial_strain_on_(0 0 1)_unless_another_is_named": {"strain_%": [-2.0, -1.0, 0.0, 1.0, 2.0], "stress_GPa": [-26.75, -12.89, 0.0, 11.97, 23.08], "volume_change_per_unit_strain": 1.76, "band_gap_eV": [5.068, 5.2, 5.327, 4.951, 4.59], "rise_of_the_valence_top_beyond_its_mean_slope_meV": [146, 69, 0, 130, 254], "what_spin–orbit_coupling_would_add_to_that_rise_meV": [0, 0, 0, -5, -5], "charge_+1": {"plane": ["(0 0 1)", "(0 0 1)", null, "(1 0 0)", "(1 0 0)"], "change_in_formation_energy_meV": [775, 406, 0, -323, -649], "the_same_at_the_conduction_band_meV": [516, 279, 0, -699, -1386], "mean_distance_from_Ni_to_its_4_nearest_C_Å": [1.735, 1.746, 1.756, 1.765, 1.774]}, "charge_0": {"change_in_formation_energy_meV": [744, 385, 0, -490, -1013], "mean_distance_from_Ni_to_its_4_nearest_C_Å": [1.736, 1.745, 1.755, 1.762, 1.771]}, "charge_-1": {"change_in_formation_energy_meV": [772, 389, 0, -586, -1164], "mean_distance_from_Ni_to_its_4_nearest_C_Å": [1.744, 1.753, 1.762, 1.771, 1.78]}, "(+1/0)_above_the_valence_band_eV": [1.36, 1.37, 1.391, 1.224, 1.027], "(0/-1)_above_the_valence_band_eV": [2.617, 2.593, 2.589, 2.493, 2.439]}, "uniaxial_stress_along_[1 1 0]_unless_another_is_named": {"strain_%": [-1.0, 0.0, 1.0], "stress_GPa": [-12.67, 0.0, 11.93], "volume_change_per_unit_strain": 0.87, "band_gap_eV": [5.246, 5.327, 5.129], "rise_of_the_valence_top_beyond_its_mean_slope_meV": [52, 0, 63], "what_spin–orbit_coupling_would_add_to_that_rise_meV": [-4, 0, -4], "charge_+1": {"direction": ["[0 1 1]", null, "[0 1 -1]"], "change_in_formation_energy_meV": [194, 0, -240], "the_same_at_the_conduction_band_meV": [113, 0, -438], "mean_distance_from_Ni_to_its_4_nearest_C_Å": [1.751, 1.756, 1.76]}, "charge_0": {"direction": ["[1 -1 0]", null, "[1 1 0]"], "change_in_formation_energy_meV": [131, 0, -254], "mean_distance_from_Ni_to_its_4_nearest_C_Å": [1.75, 1.755, 1.759]}, "charge_-1": {"change_in_formation_energy_meV": [173, 0, -290], "mean_distance_from_Ni_to_its_4_nearest_C_Å": [1.758, 1.762, 1.767]}, "(+1/0)_above_the_valence_band_eV": [1.328, 1.391, 1.377], "(0/-1)_above_the_valence_band_eV": [2.631, 2.589, 2.553]}}, "run_times": ["HSE06 relaxation and search for lower states of the perfect supercell, in the DFT code (256 atoms): 571 s on 8 vCPUs (AMD EPYC).", "HSE06 relaxation and search for lower states, in the DFT code, 4 runs (256 atoms): 26 to 46 s each on one H100.", "HSE06 relaxations and searches for lower states under strain of the perfect supercell, in the DFT code, 5 runs (256 atoms): 35 to 60 s each on one H200.", "HSE06 relaxations and searches for lower states under strain of the perfect supercell, in the DFT code, 2 runs (256 atoms): 37 to 60 s each on one H100.", "HSE06 relaxations and searches for lower states under strain, in the DFT code, 3 runs (256 atoms): 145 to 194 s each on one H100.", "r²SCAN relaxation and search for lower states of the perfect supercell, in the DFT code (256 atoms): 198 s on 8 vCPUs (AMD EPYC).", "r²SCAN relaxation, in the DFT code, 2 runs (256 atoms): 509 to 776 s each on 8 vCPUs (Intel Xeon).", "HSE06 relaxation, in the DFT code, 2 runs (256 atoms): 12 to 16 s each on one H100.", "DD-r²SCAN relaxation and search for lower states of the perfect supercell, in the DFT code (256 atoms): 31 s on one H200.", "DD-r²SCAN relaxation and search for lower states, in the DFT code, 3 runs (256 atoms): 35 to 59 s each on one H100.", "r²SCAN relaxation and search for lower states, in the DFT code, 3 runs (256 atoms): 307 to 366 s each on 8 vCPUs (AMD EPYC, Intel Xeon)."]}